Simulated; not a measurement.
{"series": "Paramagnetic Ru as an interstitial, at the charge -1, with S = 1/2", "what_changes": "the host or the site, and with them perhaps the atom that holds the spin", "about": "These values are gathered from the members' own records, and the series may have further members that aren't given here. A pair of members is compared in the methods that have both. The methods disagree on it if two put it in opposite orders, each by more than any stated margin, and it's otherwise too close to tell if one is within that margin. Signs are counted likewise. A percentage is null where the mean size is within the margin. Agreement between methods doesn't show that they're right.", "quantities": [{"quantity": "the isotropic hyperfine coupling of ¹⁰¹Ru, in MHz", "methods_and_checks": ["These are calculated by DFT in VASP, in HSE06, a dielectric-dependent PBE0, r²SCAN and PBEsol, all at HSE06's static structure, with no spin–orbit coupling. Even in the hybrids, a small isotropic part can be off by tens of per cent or more for that reason, as each record's tests on radicals show. Each cell has one k-point. For the same spin density a coupling goes as 1/S. Against measured couplings, HSE06's median error in size was 7% for nuclei other than transition-metal guests' own, which passed our check, and 39% for those, which missed it: d³ and d⁵ ions were too small, and the d⁷ and d⁸ ions of Co, Ni and Cu too large."], "members": [{"member": "Ru_i(-1) in 4H-SiC", "HSE06": 39.2, "DD-PBE0": 34.7, "r²SCAN": 43.8, "PBEsol": 22.5}, {"member": "Ru_i(-1) in monoclinic HfO₂", "note": "never the lowest charge", "HSE06": -121.0, "DD-PBE0": -120.0, "r²SCAN": -104.0, "PBEsol": -163.0}, {"member": "Ru_i(-1) in silicon", "note": "In PBEsol this coupling differs between the one k-point and a mesh by 14% of the larger.", "HSE06": 63.6, "DD-PBE0": 41.6, "r²SCAN": 67.3, "PBEsol": 22.7}, {"member": "Ru_i(-1) in α-Al₂O₃", "note": "never the lowest charge", "HSE06": -105.0, "DD-PBE0": -95.2, "r²SCAN": -82.5, "PBEsol": -131.0}], "agreement": {"margin": 1.0, "all methods": {"on_each_member's_sign": {"agree": 4, "disagree": 0}, "on_each_pair's_order": {"agree": 5, "disagree": 0, "too_close_to_tell": 1}}, "DD-PBE0 against HSE06": {"on_each_member's_sign": {"agree": 4, "disagree": 0}, "on_each_pair's_order": {"agree": 6, "disagree": 0}, "mean_difference": -3.93, "mean_absolute_difference_as_percent_of_the_mean_size": 11.3, "mean_absolute_difference_in_changes_between_members_as_percent_of_their_mean_size": 14.5}, "r²SCAN against HSE06": {"on_each_member's_sign": {"agree": 4, "disagree": 0}, "on_each_pair's_order": {"agree": 6, "disagree": 0}, "mean_difference": 11.9, "mean_absolute_difference_as_percent_of_the_mean_size": 14.5, "mean_absolute_difference_in_changes_between_members_as_percent_of_their_mean_size": 9.9}, "PBEsol against HSE06": {"on_each_member's_sign": {"agree": 4, "disagree": 0}, "on_each_pair's_order": {"agree": 5, "disagree": 0, "too_close_to_tell": 1}, "mean_difference": -31.4, "mean_absolute_difference_as_percent_of_the_mean_size": 38.2, "mean_absolute_difference_in_changes_between_members_as_percent_of_their_mean_size": 13.0}}}, {"quantity": "the net spin in the space that is nearer to the guest than to any other atom, in electrons", "methods_and_checks": ["These are calculated by DFT in VASP, in HSE06, a dielectric-dependent PBE0, r²SCAN and PBEsol, all at HSE06's static structure, with no spin–orbit coupling. Even in the hybrids, a small isotropic part can be off by tens of per cent or more for that reason, as each record's tests on radicals show. Each cell has one k-point. For the same spin density a coupling goes as 1/S. Against measured couplings, HSE06's median error in size was 7% for nuclei other than transition-metal guests' own, which passed our check, and 39% for those, which missed it: d³ and d⁵ ions were too small, and the d⁷ and d⁸ ions of Co, Ni and Cu too large."], "members": [{"member": "Ru_i(-1) in 4H-SiC", "HSE06": 0.35, "DD-PBE0": 0.325, "r²SCAN": 0.321, "PBEsol": 0.271}, {"member": "Ru_i(-1) in monoclinic HfO₂", "note": "never the lowest charge", "HSE06": 0.847, "DD-PBE0": 0.84, "r²SCAN": 0.832, "PBEsol": 0.752}, {"member": "Ru_i(-1) in silicon", "HSE06": 0.686, "DD-PBE0": 0.524, "r²SCAN": 0.581, "PBEsol": 0.372}, {"member": "Ru_i(-1) in α-Al₂O₃", "note": "never the lowest charge", "HSE06": 0.723, "DD-PBE0": 0.735, "r²SCAN": 0.719, "PBEsol": 0.664}], "agreement": {"margin": 0.02, "all methods": {"on_each_member's_sign": {"agree": 4, "disagree": 0}, "on_each_pair's_order": {"agree": 6, "disagree": 0}}, "DD-PBE0 against HSE06": {"on_each_member's_sign": {"agree": 4, "disagree": 0}, "on_each_pair's_order": {"agree": 6, "disagree": 0}, "mean_difference": -0.0455, "mean_absolute_difference_as_percent_of_the_mean_size": 7.9, "mean_absolute_difference_in_changes_between_members_as_percent_of_their_mean_size": 35.3}, "r²SCAN against HSE06": {"on_each_member's_sign": {"agree": 4, "disagree": 0}, "on_each_pair's_order": {"agree": 6, "disagree": 0}, "mean_difference": -0.0383, "mean_absolute_difference_as_percent_of_the_mean_size": 5.9, "mean_absolute_difference_in_changes_between_members_as_percent_of_their_mean_size": 20.7}, "PBEsol against HSE06": {"on_each_member's_sign": {"agree": 4, "disagree": 0}, "on_each_pair's_order": {"agree": 6, "disagree": 0}, "mean_difference": -0.137, "mean_absolute_difference_as_percent_of_the_mean_size": 21.0, "mean_absolute_difference_in_changes_between_members_as_percent_of_their_mean_size": 51.1}}}]}